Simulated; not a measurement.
{"series": "The 180° wall on (10-10), the zigzag inversion boundary IDB*, in GaN alloyed with La, in arrangement 1", "what_changes": "the share of its Ga that is replaced", "about": "These values are gathered from the members' own records, and the series may have further members that aren't given here. A pair of members is compared in the methods that have both. The methods disagree on it if two put it in opposite orders, each by more than any stated margin, and it's otherwise too close to tell if one is within that margin. Signs are counted likewise. A percentage is null where the mean size is within the margin. Agreement between methods doesn't show that they're right.", "quantities": [{"quantity": "the wall's energy, in mJ/m²", "methods_and_checks": ["Plane-wave PAW DFT at 0 K in our DFT code. The structures are r²SCAN+rVV10's, and the other methods are single points on those, scaled to their own lattices. No directly measured wall energy was found to check these against."], "members": [{"member": "8.3%", "r²SCAN+rVV10": 231.0, "r²SCAN": 215.0, "PBEsol": 211.0, "LDA": 231.0, "HSE06": 205.0}, {"member": "16.7%", "note": "r²SCAN+rVV10 in VASP gives no values. Its electrons didn't converge.", "r²SCAN+rVV10": 224.0, "r²SCAN": 209.0, "PBEsol": 198.0, "LDA": 218.0, "HSE06": 197.0}, {"member": "25.0%", "note": "As those two cells relaxed, 1 of their 108 rows moved by over a third of a reversal, so the walls aren't all flat.", "r²SCAN+rVV10": 104.0, "r²SCAN": 96.0, "PBEsol": 86.0, "LDA": 94.0, "HSE06": 90.0}], "agreement": {"margin": 10.0, "all methods": {"on_each_member's_sign": {"agree": 3, "disagree": 0}, "on_each_pair's_order": {"agree": 2, "disagree": 0, "too_close_to_tell": 1}}, "r²SCAN against r²SCAN+rVV10": {"on_each_member's_sign": {"agree": 3, "disagree": 0}, "on_each_pair's_order": {"agree": 2, "disagree": 0, "too_close_to_tell": 1}, "mean_difference": -13.0, "mean_absolute_difference_as_percent_of_the_mean_size": 7.0, "mean_absolute_difference_in_changes_between_members_as_percent_of_their_mean_size": 6.3}, "PBEsol against r²SCAN+rVV10": {"on_each_member's_sign": {"agree": 3, "disagree": 0}, "on_each_pair's_order": {"agree": 2, "disagree": 0, "too_close_to_tell": 1}, "mean_difference": -21.3, "mean_absolute_difference_as_percent_of_the_mean_size": 11.4, "mean_absolute_difference_in_changes_between_members_as_percent_of_their_mean_size": 6.3}, "LDA against r²SCAN+rVV10": {"on_each_member's_sign": {"agree": 3, "disagree": 0}, "on_each_pair's_order": {"agree": 2, "disagree": 0, "too_close_to_tell": 1}, "mean_difference": -5.33, "mean_absolute_difference_as_percent_of_the_mean_size": 2.9, "mean_absolute_difference_in_changes_between_members_as_percent_of_their_mean_size": 7.9}, "HSE06 against r²SCAN+rVV10": {"on_each_member's_sign": {"agree": 3, "disagree": 0}, "on_each_pair's_order": {"agree": 2, "disagree": 0, "too_close_to_tell": 1}, "mean_difference": -22.3, "mean_absolute_difference_as_percent_of_the_mean_size": 12.0, "mean_absolute_difference_in_changes_between_members_as_percent_of_their_mean_size": 10.2}}}, {"quantity": "the mean barrier to one step of the wall, in mJ/m²", "methods_and_checks": ["Plane-wave PAW DFT at 0 K in our DFT code. The structures are r²SCAN+rVV10's, and the other methods are single points on those, scaled to their own lattices. These barriers are for a periodic cell, and none has been checked against a measurement. In AlN eight defects' effects on one changed by 100% of their mean size, on average, in a cell of twice the area. The wall was held flat, so that all the rows of atoms in one plane reverse together. A wall that moves row by row meets lower barriers."], "members": [{"member": "8.3%", "r²SCAN+rVV10": 537.0, "r²SCAN": 532.0, "PBEsol": 503.0, "LDA": 537.0, "HSE06": 535.0}, {"member": "16.7%", "note": "r²SCAN+rVV10 in VASP gives no values. Its electrons didn't converge.", "r²SCAN+rVV10": 487.0, "r²SCAN": 481.0, "PBEsol": 452.0, "LDA": 483.0, "HSE06": 483.0}, {"member": "25.0%", "note": "As those two cells relaxed, 1 of their 108 rows moved by over a third of a reversal, so the walls aren't all flat.", "r²SCAN+rVV10": 412.0, "r²SCAN": 401.0, "PBEsol": 375.0, "LDA": 407.0, "HSE06": 396.0}], "agreement": {"margin": 10.0, "all methods": {"on_each_member's_sign": {"agree": 3, "disagree": 0}, "on_each_pair's_order": {"agree": 3, "disagree": 0}}, "r²SCAN against r²SCAN+rVV10": {"on_each_member's_sign": {"agree": 3, "disagree": 0}, "on_each_pair's_order": {"agree": 3, "disagree": 0}, "mean_difference": -7.33, "mean_absolute_difference_as_percent_of_the_mean_size": 1.5, "mean_absolute_difference_in_changes_between_members_as_percent_of_their_mean_size": 4.8}, "PBEsol against r²SCAN+rVV10": {"on_each_member's_sign": {"agree": 3, "disagree": 0}, "on_each_pair's_order": {"agree": 3, "disagree": 0}, "mean_difference": -35.3, "mean_absolute_difference_as_percent_of_the_mean_size": 7.4, "mean_absolute_difference_in_changes_between_members_as_percent_of_their_mean_size": 2.4}, "LDA against r²SCAN+rVV10": {"on_each_member's_sign": {"agree": 3, "disagree": 0}, "on_each_pair's_order": {"agree": 3, "disagree": 0}, "mean_difference": -3.0, "mean_absolute_difference_as_percent_of_the_mean_size": 0.6, "mean_absolute_difference_in_changes_between_members_as_percent_of_their_mean_size": 4.0}, "HSE06 against r²SCAN+rVV10": {"on_each_member's_sign": {"agree": 3, "disagree": 0}, "on_each_pair's_order": {"agree": 3, "disagree": 0}, "mean_difference": -7.33, "mean_absolute_difference_as_percent_of_the_mean_size": 1.5, "mean_absolute_difference_in_changes_between_members_as_percent_of_their_mean_size": 11.2}}}]}